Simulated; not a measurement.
{"series": "Nb clusters on hydroxylated monoclinic HfO₂(-111), with 2.3 terminal OH and 2.3 bridging OH per nm²", "what_changes": "the number of atoms", "about": "These values are gathered from the members' own records, and the series may have further members that aren't given here. A pair of members is compared in the methods that have both. The methods disagree on it if two put it in opposite orders, each by more than any stated margin, and it's otherwise too close to tell if one is within that margin. Signs are counted likewise. A percentage is null where the mean size is within the margin. Agreement between methods doesn't show that they're right.", "quantities": [{"quantity": "heaped less flat, for the whole cluster (positive if flat is lower), in eV", "methods_and_checks": ["Slab DFT in our DFT code, on the lowest flat and heaped clusters that a search with learned potentials and DFT found. Each semilocal method relaxed those, and any hybrid's or VASP's values are single points. A positive binding is a gain. One that breaks or much stretches a bond of the slab counts as reacted, and is used only where no other was found, or where most clusters react. A cluster is heaped if an atom sits on top of others, or stands over 1.2 Å above one and clearly further from the slab, so an upright one counts. Any other is called flat, and can be tilted, puckered or even three-dimensional. Either may be a saddle. This method missed our own marks against measurements. In r²SCAN+rVV10, dimers' binding on metals had a median error of 47% (0.09 eV; always guessing the measured median gives 34%), too strong in 6 of 14, with the right sign in 10 of 11 changes over 0.1 eV. Lone atoms' binding, nearly all on metals, had a median error of 26% (0.53 eV; always guessing the measured median gives 15%), too strong in 21 of 26, with the right sign in 48 of 62 changes over 0.1 eV. Whether the flat cluster of six is the lower gave the observed wetting in 50 of 59 pairs, and wrongly said 'wets' in 9 and 'does not wet' in 0, while guessing that metals alone are wetted gets 50. No nitride, silica or passivated face was among these. The search can miss a form's lowest cluster, and the slab, its mesh or a sheet's cell can be too small. A search of twice the effort from another seed, on 25 random pairs whose surface mostly stays intact, ended over 0.1 eV lower for 8 of 129 structures and as much higher for 1 (by at most 1.2 eV, or 11% of that one's binding against free atoms). It found 6 forms that the first hadn't, and missed 3. With a denser mesh (and a metal one layer thicker) or a wider sheet, the binding per atom of 12 clusters of four against free atoms moved by at most 0.09 eV (2%). Heaped less flat moved by at most 0.11 eV (10% of its mean size), but for one case whose new search missed the lowest heap, by 2.0 eV."], "members": [{"member": "2 atoms", "note": "A reacted structure lies 0.3 eV lower in r²SCAN+rVV10. Its own record lists doubts.", "r²SCAN+rVV10": 2.07, "PBEsol": 2.02, "rev-vdW-DF2": 1.88, "HSE06+D3(BJ)": 2.06}, {"member": "3 atoms", "note": "A reacted structure lies 1.6 eV lower in r²SCAN+rVV10. Its own record lists doubts.", "r²SCAN+rVV10": 0.75, "rev-vdW-DF2": 0.73}, {"member": "4 atoms", "note": "A reacted structure lies 2.0 eV lower in r²SCAN+rVV10. Its own record lists doubts.", "r²SCAN+rVV10": 0.55, "rev-vdW-DF2": 0.54, "HSE06+D3(BJ)": 0.5}, {"member": "5 atoms", "note": "Its flat form's atoms differ in height by 0.9 Å, so that form isn't a level layer. A reacted structure lies 2.6 eV lower in r²SCAN+rVV10. Its own record lists doubts.", "r²SCAN+rVV10": -1.23, "rev-vdW-DF2": -1.32}, {"member": "6 atoms", "note": "Its flat form's atoms differ in height by 1.2 Å, so that form isn't a level layer. A reacted structure lies 1.8 eV lower in r²SCAN+rVV10. Its own record lists doubts.", "r²SCAN+rVV10": -1.19, "rev-vdW-DF2": -1.34, "HSE06+D3(BJ)": -1.15}], "agreement": {"margin": 0.05, "all methods": {"on_each_member's_sign": {"agree": 5, "disagree": 0}, "on_each_pair's_order": {"agree": 9, "disagree": 0, "too_close_to_tell": 1}}, "rev-vdW-DF2 against r²SCAN+rVV10": {"on_each_member's_sign": {"agree": 5, "disagree": 0}, "on_each_pair's_order": {"agree": 9, "disagree": 0, "too_close_to_tell": 1}, "mean_difference": -0.092, "mean_absolute_difference_as_percent_of_the_mean_size": 7.9, "mean_absolute_difference_in_changes_between_members_as_percent_of_their_mean_size": 5.7}, "HSE06+D3(BJ) against r²SCAN+rVV10": {"on_each_member's_sign": {"agree": 3, "disagree": 0}, "on_each_pair's_order": {"agree": 3, "disagree": 0}, "mean_difference": -0.00667, "mean_absolute_difference_as_percent_of_the_mean_size": 2.6, "mean_absolute_difference_in_changes_between_members_as_percent_of_their_mean_size": 2.8}}}, {"quantity": "binding of the last atom, against a lone adatom, in eV", "methods_and_checks": ["Slab DFT in our DFT code, on the lowest flat and heaped clusters that a search with learned potentials and DFT found. Each semilocal method relaxed those, and any hybrid's or VASP's values are single points. A positive binding is a gain. One that breaks or much stretches a bond of the slab counts as reacted, and is used only where no other was found, or where most clusters react. A cluster is heaped if an atom sits on top of others, or stands over 1.2 Å above one and clearly further from the slab, so an upright one counts. Any other is called flat, and can be tilted, puckered or even three-dimensional. Either may be a saddle. This method missed our own marks against measurements. In r²SCAN+rVV10, dimers' binding on metals had a median error of 47% (0.09 eV; always guessing the measured median gives 34%), too strong in 6 of 14, with the right sign in 10 of 11 changes over 0.1 eV. Lone atoms' binding, nearly all on metals, had a median error of 26% (0.53 eV; always guessing the measured median gives 15%), too strong in 21 of 26, with the right sign in 48 of 62 changes over 0.1 eV. Whether the flat cluster of six is the lower gave the observed wetting in 50 of 59 pairs, and wrongly said 'wets' in 9 and 'does not wet' in 0, while guessing that metals alone are wetted gets 50. No nitride, silica or passivated face was among these. The search can miss a form's lowest cluster, and the slab, its mesh or a sheet's cell can be too small. A search of twice the effort from another seed, on 25 random pairs whose surface mostly stays intact, ended over 0.1 eV lower for 8 of 129 structures and as much higher for 1 (by at most 1.2 eV, or 11% of that one's binding against free atoms). It found 6 forms that the first hadn't, and missed 3. With a denser mesh (and a metal one layer thicker) or a wider sheet, the binding per atom of 12 clusters of four against free atoms moved by at most 0.09 eV (2%). Heaped less flat moved by at most 0.11 eV (10% of its mean size), but for one case whose new search missed the lowest heap, by 2.0 eV."], "members": [{"member": "2 atoms", "note": "A reacted structure lies 0.3 eV lower in r²SCAN+rVV10. Its own record lists doubts.", "r²SCAN+rVV10": 1.96, "PBEsol": 2.83, "rev-vdW-DF2": 2.67, "HSE06+D3(BJ)": 1.93}, {"member": "3 atoms", "note": "A reacted structure lies 1.6 eV lower in r²SCAN+rVV10. Its own record lists doubts.", "r²SCAN+rVV10": 1.85, "rev-vdW-DF2": 2.31}, {"member": "4 atoms", "note": "A reacted structure lies 2.0 eV lower in r²SCAN+rVV10. Its own record lists doubts.", "r²SCAN+rVV10": 2.74, "rev-vdW-DF2": 3.09}, {"member": "5 atoms", "note": "Its flat form's atoms differ in height by 0.9 Å, so that form isn't a level layer. A reacted structure lies 2.6 eV lower in r²SCAN+rVV10. Its own record lists doubts.", "r²SCAN+rVV10": 2.48, "rev-vdW-DF2": 3.06}, {"member": "6 atoms", "note": "Its flat form's atoms differ in height by 1.2 Å, so that form isn't a level layer. A reacted structure lies 1.8 eV lower in r²SCAN+rVV10. Its own record lists doubts.", "r²SCAN+rVV10": 2.21, "rev-vdW-DF2": 2.67}], "agreement": {"margin": 0.05, "all methods": {"on_each_member's_sign": {"agree": 5, "disagree": 0}, "on_each_pair's_order": {"agree": 8, "disagree": 0, "too_close_to_tell": 2}}, "rev-vdW-DF2 against r²SCAN+rVV10": {"on_each_member's_sign": {"agree": 5, "disagree": 0}, "on_each_pair's_order": {"agree": 8, "disagree": 0, "too_close_to_tell": 2}, "mean_difference": 0.512, "mean_absolute_difference_as_percent_of_the_mean_size": 22.8, "mean_absolute_difference_in_changes_between_members_as_percent_of_their_mean_size": 36.5}}}, {"quantity": "energy per atom over the bulk metal, in eV", "methods_and_checks": ["Slab DFT in our DFT code, on the lowest flat and heaped clusters that a search with learned potentials and DFT found. Each semilocal method relaxed those, and any hybrid's or VASP's values are single points. A positive binding is a gain. One that breaks or much stretches a bond of the slab counts as reacted, and is used only where no other was found, or where most clusters react. A cluster is heaped if an atom sits on top of others, or stands over 1.2 Å above one and clearly further from the slab, so an upright one counts. Any other is called flat, and can be tilted, puckered or even three-dimensional. Either may be a saddle. This method missed our own marks against measurements. In r²SCAN+rVV10, dimers' binding on metals had a median error of 47% (0.09 eV; always guessing the measured median gives 34%), too strong in 6 of 14, with the right sign in 10 of 11 changes over 0.1 eV. Lone atoms' binding, nearly all on metals, had a median error of 26% (0.53 eV; always guessing the measured median gives 15%), too strong in 21 of 26, with the right sign in 48 of 62 changes over 0.1 eV. Whether the flat cluster of six is the lower gave the observed wetting in 50 of 59 pairs, and wrongly said 'wets' in 9 and 'does not wet' in 0, while guessing that metals alone are wetted gets 50. No nitride, silica or passivated face was among these. The search can miss a form's lowest cluster, and the slab, its mesh or a sheet's cell can be too small. A search of twice the effort from another seed, on 25 random pairs whose surface mostly stays intact, ended over 0.1 eV lower for 8 of 129 structures and as much higher for 1 (by at most 1.2 eV, or 11% of that one's binding against free atoms). It found 6 forms that the first hadn't, and missed 3. With a denser mesh (and a metal one layer thicker) or a wider sheet, the binding per atom of 12 clusters of four against free atoms moved by at most 0.09 eV (2%). Heaped less flat moved by at most 0.11 eV (10% of its mean size), but for one case whose new search missed the lowest heap, by 2.0 eV."], "members": [{"member": "2 atoms", "note": "A reacted structure lies 0.3 eV lower in r²SCAN+rVV10. Its own record lists doubts.", "r²SCAN+rVV10": 2.99, "PBEsol": 3.17, "rev-vdW-DF2": 3.02}, {"member": "3 atoms", "note": "A reacted structure lies 1.6 eV lower in r²SCAN+rVV10. Its own record lists doubts.", "r²SCAN+rVV10": 2.7, "rev-vdW-DF2": 2.69}, {"member": "4 atoms", "note": "A reacted structure lies 2.0 eV lower in r²SCAN+rVV10. Its own record lists doubts.", "r²SCAN+rVV10": 2.33, "rev-vdW-DF2": 2.34}, {"member": "5 atoms", "note": "Its flat form's atoms differ in height by 0.9 Å, so that form isn't a level layer. A reacted structure lies 2.6 eV lower in r²SCAN+rVV10. Its own record lists doubts.", "r²SCAN+rVV10": 2.16, "rev-vdW-DF2": 2.13}, {"member": "6 atoms", "note": "Its flat form's atoms differ in height by 1.2 Å, so that form isn't a level layer. A reacted structure lies 1.8 eV lower in r²SCAN+rVV10. Its own record lists doubts.", "r²SCAN+rVV10": 2.1, "rev-vdW-DF2": 2.06}], "agreement": {"margin": 0.04, "all methods": {"on_each_member's_sign": {"agree": 5, "disagree": 0}, "on_each_pair's_order": {"agree": 10, "disagree": 0}}, "rev-vdW-DF2 against r²SCAN+rVV10": {"on_each_member's_sign": {"agree": 5, "disagree": 0}, "on_each_pair's_order": {"agree": 10, "disagree": 0}, "mean_difference": -0.008, "mean_absolute_difference_as_percent_of_the_mean_size": 1.0, "mean_absolute_difference_in_changes_between_members_as_percent_of_their_mean_size": 7.8}}}]}